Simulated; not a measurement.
{"material": "Pca2₁ Bi₂WO₆(010) on Fd-3m Co₃O₄(100)", "family": "junctions of semiconductors and insulators", "design": {"substrate": "Co3O4", "film": "Bi2WO6", "fit": 1}, "method": "Our DFT code. r²SCAN+rVV10 with PAW at 480 eV and a dipole correction, on two stoichiometric slabs that meet at one interface, in vacuum. A metal's slab is about 12 Å thick, and another's about 18 to 22 Å, or less in the densest crystals. The learned potential PET-MAD, with D3, thins the strained film, relaxes each slab's far face, and searches the placings of a few stored endings. It moves a magnetic metal, and some other magnets, only as a whole, and those thin as a usual metal does. For up to three pairs of endings, DFT then relaxes up to 6 Å on each side of the interface, with the rest of the film rigid, and the same atoms of each slab alone. The values are those of the pair with the highest work of separation less the cost of its two cuts, which is the potential's less what the bare slabs gain in DFT. Band edges are the unstrained bulk crystals' in HSE06, plus spin–orbit shifts from r²SCAN in VASP where an element is as heavy as Cu (in a magnet, only with Se, Br, Te or I). They are lined up by the atoms' potentials in each slab's middle, and followed to the interface along any field there. Where a metal's carriers enter r²SCAN's own bands, they are read just behind the relaxed atoms. The crystals were relaxed once beforehand in VASP's r²SCAN+rVV10, and PET-MAD ranked their faces.", "check_against_measurements": {"summary": "The valence offsets were compared with published measurements on 103 pairs, whatever face was measured, and the conduction offsets on 40, many of them derived from measured gaps. They were 0.91 and 0.93 eV off (root mean square). Half of the valence offsets were within 0.38 eV, but 19 missed by over 1 eV, and the worst by 3.9 eV. Sorted afterwards, those with a face that is said to be made neutral by a partly filled plane, or with a warning of a field, did no better than predicting no change, and those with a gap of over 6 eV were about 1.2 eV off. The work and the dipole are unchecked. About a fifth of the library was added after this comparison: most of its magnets, ordered alloys and semimetals, every crystal of over 24 atoms, and those with Pr, Nd or a noble gas.", "properties": {"valence offset": {"bar": "missed, with a mean error in a change of 0.92 eV, against a bar of 0.35 and 1.76 for predicting no change", "least_change_taken_as_resolved": "0.95 eV"}, "conduction offset": {"bar": "missed, with a mean error in a change of 0.70 eV, against a bar of 0.35 and 1.42 for predicting no change", "least_change_taken_as_resolved": "0.95 eV"}}}, "known_limit": "Our DFT code often warns that a k-mesh, which is shifted off Γ, lacks the crystal's symmetry. For 107 bulk crystals with that warning, the HSE06 gaps were within 0.1 eV of VASP's. Its effect on the slabs is untested.", "no_result": "The band edges of bulk Bi₂WO₆ couldn't be calculated, so no DFT was run on the interface. The electrons did not reach self-consistency.", "run_times": ["r²SCAN+rVV10 potentials and edges of a bulk crystal in our DFT code, 2 runs (14 to 36 atoms): 12 to 15 s each on 16 vCPUs (AMD EPYC).", "HSE06 band edges of a bulk crystal in our DFT code (14 atoms): 31 s on 16 vCPUs (AMD EPYC).", "HSE06 band edges of a bulk crystal in our DFT code (36 atoms): 23 s on 60 vCPUs (AMD EPYC).", "a step, with no result: 843 s on 16 vCPUs (AMD EPYC).", "structure search with the learned potential PET-MAD and D3 (149 atoms): 452 s on 16 vCPUs (Intel Xeon)."]}